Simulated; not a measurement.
{"formula": "OsCl3", "space_group": "R-3m", "property": "magnetic ground state among collinear orders", "method": {"name": "r²SCAN+rVV10", "program": "dft", "known_error": "On insulators without a U in our tests, it told rightly whether a magnet has a net moment or is an antiferromagnet in 124 of 135, missed measured ordered moments by 0.4 μB on average, and gave an order to 9 of 22 that really have none. Its competing phases and elements may have used any of our builds. Put on one zero, their energies agreed within 0.13 meV per atom in nine of ten, but about one magnetic run in fifty ended in another state."}, "notes": ["The moments are spins alone, and a site's is that within a sphere whose radius is about 0.4 of its atom's shortest bond. That holds only a third to three quarters of a 4d or 5d ion's spin.", "A label such as Cl1 counts that element's sites, in the structure's order.", "The values with spin–orbit coupling rest on a further run, with no atom moved and the spins started along c. All the others leave it out.", "Without a U, the gap in r²SCAN+rVV10 of a compound with moments on an open d shell can be several times too narrow.", "The magnetic orders were compared without spin–orbit coupling, which is strong on Os, and can change which is lowest."], "caution": "Some of these results are doubtful; see the notes after them.", "values": {"magnetic_order": "antiferromagnetic", "kind_of_order_is_decided_in_this_method": false, "net_moment_μB_per_formula_unit": 0.0, "site_moments_μB": {"Os": [0.56, -0.56, 0.0], "Cl1": [0.12, -0.12, 0.0]}, "with_spin_orbit": {"sizes_of_spin_moments_μB": {"Os": {"from": 0.14, "to": 0.31}}}, "without_it_on_the_same_k_points": {"sizes_of_spin_moments_μB": {"Os": {"from": 0.01, "to": 0.56}}}, "list_of_orders": [{"order": "the ground state's order (spins opposed in all of the Os–Os pairs at 5.77 Å and all at 6.08 Å)", "energy_meV_per_magnetic_atom": -31}, {"order": "parallel spins with other moments on Os", "energy_meV_per_magnetic_atom": -31}, {"order": "spins opposed in all of the Os–Os pairs at 3.81 Å", "energy_meV_per_magnetic_atom": -28}, {"order": "parallel spins", "energy_meV_per_magnetic_atom": 0}]}, "structure": {"cell": {"a": 9.992, "c": 20.4}, "sites": [["Os", "18h", 0.0838, 0.9162, 0.2724], ["Cl", "18h", 0.1067, 0.8933, 0.1631], ["Cl", "18h", 0.1063, 0.8937, 0.389], ["Cl", "18h", 0.1566, 0.8434, 0.7261]], "relaxed_in": "r²SCAN+rVV10", "starting_structure": "a guess, made by putting other elements into another crystal's structure, and relaxing or resizing it with learned potentials"}, "ground_state": {"method": "r²SCAN+rVV10", "program": "dft", "energy_above_hull_meV_per_atom": 39}, "notes_on_the_results": {"notes": ["By their coarse meshes of k-points, the list's energies can be several meV off.", "The magnetic order is undecided, since the lowest states are too close to rank with confidence. One of them has a net moment of 0.3 μB per formula unit, and the values are for another. Spins are opposed in all of the Os–Os pairs at 5.76 Å and in all at 6.10 Å. The spins form alternating (101) layers, 3.7 to 4.3 Å apart.", "This is the lowest state found from 16 collinear starts. The list's distances and energies, per magnetic atom, are from rougher runs with fewer k-points, on the structure relaxed from parallel spins. With the two compared states relaxed and with the full k-points, this state lies 0.6 meV per magnetic atom below parallel spins. The gap depends on the order: in r²SCAN+rVV10 and on the same k-points, another state, with a net moment of 0.3 μB per formula unit, has a gap that is 0.08 eV narrower. The list leaves out further states, from +22 up. In the list, the state at 0 is a metal. The atoms that count as magnetic here are 1/3 of the Os.", "In its magnetic order, a distortion shifts atoms by up to 0.02 Å, which is averaged out in the structure that is given. Before that averaging, 1/3 of Os has 5 Cl at 2.27 to 2.46 Å and 2/3 has 5 Cl at 2.26 to 2.49 Å."]}}